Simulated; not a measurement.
{"formula": "Pt3AuSn6", "space_group": "R-3m", "property": "orbital make-up of the electronic states", "method": {"name": "r²SCAN, with Löwdin's projections of the states", "program": "our DFT code", "known_error": "In our tests on 61 crystals, our DFT code and VASP agreed within 0.05 eV on a centre and 1 point on a share nine times in ten, but another choice of orbitals often changes a share by 10 to 60% of itself, and typically moves a centre by 0.1 eV, or by 0.3 for an early metal's d and 0.7 for a metal's p."}, "notes": ["Our DFT code projects the states on free atoms' orbitals, made orthogonal by Löwdin's method, and our own script averages over energy, so counts and shares are approximate.", "A shell's centre is the mean energy of the middle 80% of its filled states, over all its element's atoms, and its marks are the means around their 10% and 90% points. Its count includes its share of the bonds, so a formally empty shell has one too.", "Energies are from the Fermi level, and states are counted down to −12 eV, or −17 for Sn 5s and Sn 5p. A shell may have gaps between its marks, so its centre is a mean and needn't be a level. Weight in a distant band can pull a mark far out, and the centre too.", "Densities of states are of both spins, and are converged to about 5%, except beside narrow peaks and in dips. Those at the Fermi level are averaged over about 0.1 eV, so beside a steep edge they take in its tail.", "The rest of the states lies in shells that aren't named, such as most elements' outer s, or in no orbital, as between the atoms. Most metals' empty p shells aren't projected on, so their neighbours' counts and shares take in part of that weight.", "These states are calculated without spin–orbit coupling, which would split Au 5d, Pt 5d and Sn 5p."], "structure": {"cell": {"a": 4.444, "c": 39.057}, "sites": [["Pt", "3a", 0, 0, 0], ["Pt", "6c", 0, 0, 0.4293], ["Au", "3b", 0, 0, 0.5], ["Sn", "6c", 0, 0, 0.0733], ["Sn", "6c", 0, 0, 0.2046], ["Sn", "6c", 0, 0, 0.3591]], "relaxed_in": "r²SCAN", "starting_structure": "a guess, made by putting other elements into another crystal's structure, and relaxing or resizing it with learned potentials"}, "values": {"filled_shells": {"Pt 5d": {"electrons_per_atom": 9.0, "centre_eV": -4.06, "lower_mark_eV": -6.0, "upper_mark_eV": -2.3}, "Au 5d": {"electrons_per_atom": 9.6, "centre_eV": -4.83, "lower_mark_eV": -6.1, "upper_mark_eV": -3.1}, "Sn 5s": {"electrons_per_atom": 1.5, "centre_eV": -7.56, "lower_mark_eV": -10.4, "upper_mark_eV": -1.9}, "Sn 5p": {"electrons_per_atom": 2.5, "centre_eV": -3.91, "lower_mark_eV": -8.2, "upper_mark_eV": -0.8}}, "states_at_the_fermi_level_per_eV_per_atom": 0.3, "mean_states_per_eV_per_atom_in_ranges_from_the_fermi_level": {"−1.5 to 0 eV": 0.38, "−0.3 to 0 eV": 0.28, "0 to 0.3 eV": 0.32, "0 to 1.5 eV": 0.38}, "shares_at_the_fermi_level_percent": {"Sn 5p": 50, "Sn 5s": 19, "Pt 5d": 19, "Au 5d": 3, "the rest": 9}, "states_at_the_fermi_level_per_eV_per_atom_of_its_element": {"Pt 5d": 0.19, "Au 5d": 0.1, "Sn 5s": 0.093, "Sn 5p": 0.25}}, "ground_state": {"method": "r²SCAN", "program": "our DFT code", "energy_above_hull_meV_per_atom": 2, "magnetic_order": "none"}, "notes_on_the_results": {"notes": ["Within 1.5 eV of the Fermi level the density of states, per eV and atom and averaged over about 0.1 eV, is highest (0.53) at the lower end of that range. Within 1.5 eV of the Fermi level it is lowest (0.25) at +0.40 eV."]}, "run_times": {"this_property": ["Our DFT code, r²SCAN single point with density of states (10 atoms, 9×9×9 k-mesh, 17×17×17 k-mesh for the density of states): 48 s on 16 vCPUs (AMD EPYC)."]}}